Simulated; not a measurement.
{"formula": "Ba3Sr2Ti5O15", "space_group": "C2/m", "property": "relaxed structure and ground state", "method": {"name": "optB86b-vdW", "program": "VASP 6.6.1", "in_general": "The crystal is relaxed with density functional theory in VASP, a plane-wave PAW code, using optB86b-vdW, a nonlocal van der Waals functional, with spin. DFT starts from a learned potential's guess (PET-MAD or PET-OMat) where that lies near the starting structure, and from the starting structure too where the guess goes far. A few collinear magnetic orders are tried wherever a moment survives, and the relaxation keeps the starting symmetry unless such an order lowers it. All this is at 0 K, for perfectly ordered crystals, without zero-point energy, spin–orbit coupling or a Hubbard U. VASP gives the energies, forces and stresses, and our own optimiser moves the atoms and the cell, with the stress corrected for the finite cutoff.", "caveats": ["The real crystal has Ba and Sr at random. This is an ordered model of it, in a supercell of five formula units, which isn't cubic."]}, "structure": {"cell": {"a": 16.791, "b": 5.602, "c": 6.861, "beta": 105.8}, "sites": [["Ba", "2a", 0, 0, 0], ["Ba", "4i", 0.4001, 0, 0.6014], ["Sr", "4i", 0.1997, 0, 0.8004], ["Ti", "2c", 0, 0, 0.5], ["Ti", "4i", 0.201, 0, 0.2998], ["Ti", "4i", 0.398, 0, 0.0996], ["O", "2b", 0, 0.5, 0], ["O", "4f", 0.25, 0.25, 0.5], ["O", "4i", 0.1005, 0, 0.3996], ["O", "4i", 0.2994, 0, 0.1989], ["O", "8j", 0.0522, 0.2476, 0.7003], ["O", "8j", 0.1531, 0.2504, 0.0973]], "relaxed_in": "optB86b-vdW", "starting_structure": "a guess, made by putting Sr on some of the Ba sites of a supercell of BaTiO3", "before_relaxation": {"space_group": "C2/m", "cell": {"a": 16.793, "b": 5.598, "c": 6.856, "beta": 105.79}, "sites": [["Ba", "2a", 0, 0, 0], ["Ba", "4i", 0.4, 0, 0.6], ["Sr", "4i", 0.2, 0, 0.8], ["Ti", "2c", 0, 0, 0.5], ["Ti", "4i", 0.2, 0, 0.3], ["Ti", "4i", 0.4, 0, 0.1], ["O", "2b", 0, 0.5, 0], ["O", "4f", 0.25, 0.25, 0.5], ["O", "4i", 0.1, 0, 0.4], ["O", "4i", 0.3, 0, 0.2], ["O", "8j", 0.05, 0.25, 0.7], ["O", "8j", 0.15, 0.25, 0.1]]}}, "values": {"volume_Å3_per_atom": 12.42, "density_g_per_cm3": 5.7, "formation_energy_eV_per_atom": -3.367, "band_gap_eV": 1.83, "least_direct_gap_eV": 1.94, "magnetic_order": "none"}, "notes_on_the_results": {"notes": ["Relaxed Ba₃Sr₂Ti₅O₁₅: space group C2/m, 25 atoms in the primitive cell, 12.42 Å³ per atom, 5.70 g/cm³", "Neighbours: Ba1 and Ba2 have 12 O at 2.79 to 2.84 Å [BaO₁₂ cuboctahedron]. Sr has 12 O at 2.76 to 2.81 Å [SrO₁₂ cuboctahedron]. Ti1, Ti2 and Ti3 have 6 O at 1.95 to 2.01 Å [TiO₆ octahedron]. O1 has 2 Ti at 2.01 Å (180° apart) and 4 Ba (2 at 2.79 and 2 at 2.80 Å). O2 and O6 have 2 Ti at 1.97 to 1.98 Å (178 to 180° apart), 2 Ba at 2.80 to 2.84 Å and 2 Sr at 2.76 to 2.81 Å. O3 and O5 have 2 Ti at 1.98 to 1.99 Å (179 to 180° apart), 1 Sr at 2.76 to 2.80 Å and 3 Ba at 2.80 to 2.83 Å. O4 has 2 Ti at 1.95 and 1.96 Å (180° apart), 3 Sr (1 at 2.79 and 2 at 2.80 Å) and 1 Ba at 2.82 Å. The shortest Sr–Ti distance is 3.40 Å, Ba–Ti 3.42 Å, Ti–Ti 3.91 Å, Ba–Sr 3.95 Å, Ba–Ba 3.95 Å and Sr–Sr 3.96 Å.", "Formation energy: −3.367 eV per atom, from bcc Ba (space group Im-3m), fcc Sr (space group Fm-3m), ω-Ti (space group P6/mmm; optB86b-vdW puts this form 11 meV per atom lower than hcp Ti) and O₂ molecules.", "Magnetism: no moments survive from a start with parallel spins.", "Band gap (optB86b-vdW): 1.83 eV, indirect, from the zone-boundary point k = (1, 0, −0.5) to Γ. The least direct gap is 1.94 eV, at a point near k = (0.1, 0.06, 0.11). Here k is in the reciprocal axes of the conventional cell."]}, "run_times": {"this_calculation": ["The learned potential PET-MAD, first guess at the structure, which DFT may not use (25 atoms): 16 s on 4 vCPUs (AMD EPYC).", "VASP, optB86b-vdW single point, 2 runs (25 atoms): 91 s (16 k-points, spin-polarised, light settings) and 6.0 min (72 k-points) on 32 vCPUs.", "The learned potential PET-OMat, finite-difference Hessian to precondition DFT's relaxation (25 atoms): 12 s on 4 vCPUs (Intel Xeon).", "VASP, optB86b-vdW relaxation (25 atoms, 16 k-points, 3 steps): 3.8 min on 32 vCPUs (AMD EPYC).", "VASP, optB86b-vdW single point with band energies (25 atoms, 36 k-points, bands at 202 k-points): 29 min on 32 vCPUs (Intel Xeon).", "Together these used 21 vCPU-hours."]}}